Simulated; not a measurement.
{"material": "C2/c Y₂SiO₅(20-1) on P-4m2 InGaSb₂(100) [zincblende (110)]", "family": "junctions of semiconductors and insulators", "design": {"substrate": "InGaSb2", "film": "Y2SiO5", "fit": 1}, "method": "One abrupt interface between two stoichiometric slabs in vacuum, at 0 K, with the film strained to the substrate. Indices are on the axes of each space group's standard setting. Each crystal was relaxed beforehand in r²SCAN+rVV10 in VASP. The learned potential PET-MAD ranked its faces and endings, and with D3 chose the arrangement, and but for magnetic metals and some other magnets set the film's thinning and inner displacements and each slab's far face, which DFT holds as they are. r²SCAN+rVV10 in our DFT code (PAW, 480 eV, dipole correction) relaxed up to 6 Å on each side of the interface, and the same atoms of each slab alone, for up to three pairs of endings. The values are those of the pair with the highest work of separation less the cost of its two cuts, which is the potential's less what the bare slabs gain in DFT. Band edges are those of the unstrained bulk crystals in HSE06, plus any spin–orbit shift from r²SCAN in VASP, lined up by the atoms' potentials in each slab's middle, and followed to the interface along any field there.", "check_against_measurements": {"summary": "The valence offsets were compared with published measurements on 103 pairs, whatever face was measured, and the conduction offsets on 40, many of them derived from measured gaps. They were 0.91 and 0.93 eV off (root mean square). Half of the valence offsets were within 0.38 eV, but 19 missed by over 1 eV, and the worst by 3.9 eV. Sorted afterwards, those with a face that is said to be made neutral by a partly filled plane, or with a warning of a field, did no better than predicting no change, and those with a gap of over 6 eV were about 1.2 eV off. The work and the dipole are unchecked. About a fifth of the library was added after this comparison: most of its magnets, ordered alloys and semimetals, every crystal of over 24 atoms, and those with Pr, Nd or a noble gas.", "properties": {"valence offset": {"bar": "missed, with a mean error in a change of 0.92 eV, against a bar of 0.35 and 1.76 for predicting no change", "least_change_taken_as_resolved": "0.95 eV"}, "conduction offset": {"bar": "missed, with a mean error in a change of 0.70 eV, against a bar of 0.35 and 1.42 for predicting no change", "least_change_taken_as_resolved": "0.95 eV"}}}, "known_limit": "Our DFT code often warns that a k-mesh, which is shifted off Γ, lacks the crystal's symmetry. For 107 bulk crystals with that warning, the HSE06 gaps were within 0.1 eV of VASP's. Its effect on the slabs is untested.", "warnings": ["Under this face, InGaSb₂'s ordered cell has planes with unlike shares of In and Ga, where a random alloy's are alike. So its bare levels and the values belong to this ordering and ending, and needn't be the alloy's.", "InGaSb₂ is a small ordered cell, which stands for a crystal whose mixed atoms are usually disordered. Its gap and band edges may differ from a random one's by a few tenths of an eV.", "Only those faces of Y₂SiO₅ that have small cells were tried, so it may have one of lower energy.", "Nothing tests how far the two crystals would react in time, or whether this interface could be grown. Other faces, endings or oxygen contents can give very different values."], "caution": "Some of these results are doubtful; see the notes after them.", "substrate": {"formula": "InGaSb2", "space_group": "P-4m2", "lattice_lengths_A": [4.445, 4.445, 6.388], "face": "(100)", "cells_in_the_ending": 1, "outer_planes_before_relaxing": "InSb, GaSb at 2.2 Å", "on_the_relaxed_bare_face": "each element's outermost atom lies at a depth of 0.0 Å for Sb, 0.7 Å for In and 2.4 Å for Ga", "hse06_gap_eV": 0.11, "r2scan_rvv10_gap_without_spin_orbit_coupling_eV": 0.06, "spin_orbit_coupling_included": true, "bare_ionisation_energy_eV": 4.44, "bare_electron_affinity_eV": 4.33}, "film": {"formula": "Y2SiO5", "space_group": "C2/c", "lattice_lengths_A": [14.412, 6.704, 10.377], "face": "(20-1)", "cells_in_the_ending": 1, "outer_planes_before_relaxing": "O, YO at 1.0 Å, YSiO₂ at 1.5 Å, O at 1.6 Å", "on_the_relaxed_bare_face": "each element's outermost atom lies at a depth of 0.0 Å for O, 0.9 Å for Y and 1.1 Å for Si", "note": "The lattice lengths are the unstrained crystal's, and the bare levels the strained film's.", "hse06_gap_eV": 6.56, "r2scan_rvv10_gap_without_spin_orbit_coupling_eV": 5.42, "spin_orbit_coupling_included": true, "bare_ionisation_energy_eV": 7.45, "bare_electron_affinity_eV": 0.89}, "fit": "2 cells of Y₂SiO₅(20-1) on 4 of InGaSb₂(100), with [010] along [001], in 113.6 Å² and 272 atoms; the film is strained by −0.5% and −4.7% in the plane and +1.7% along its normal", "values": {"valence_offset_eV": -3.94, "conduction_offset_eV": 2.51, "work_of_separation_J_per_m2": 0.61, "shortest_distance_across_A": 2.16, "interface_dipole_eV": -0.93, "alignment": "straddling (type I), with the lower conduction edge in InGaSb₂ and the higher valence edge in InGaSb₂"}, "standard_errors": {}, "definitions": {"valence_offset_eV": "The film's valence edge less the substrate's.", "conduction_offset_eV": "The film's conduction edge less the substrate's.", "work_of_separation_J_per_m2": "The energy to part the interface into two relaxed slabs, with the film still strained.", "shortest_distance_across_A": "The shortest distance between an atom of the substrate and one of the film.", "interface_dipole_eV": "How far joining raises the film's levels against the substrate's, from where a common vacuum level puts them."}, "search": ["the learned potential PET-MAD, with D3's dispersion, relaxed 32 placings of 2 pairs of endings, and has a work of separation of 0.63 J/m² for this one", "InGaSb₂ ends, before relaxing and in one cell of its face, in InSb, GaSb at 2.2 Å", "Y₂SiO₅ ends, before relaxing and in one cell of its face, in O, YO at 1.0 Å, YSiO₂ at 1.5 Å, O at 1.6 Å", "InGaSb₂'s indices are on its ordered cell's axes, and its (100) is the (110) face of its parent zincblende"], "other_endings": ["in the same DFT with InGaSb₂ ending in GaSb, InSb at 2.2 Å, which ranks 0.05 J/m² behind: valence offset −3.68 eV, conduction offset +2.77 eV, dipole −0.82 eV and work of separation 0.56 J/m², with a bare ionisation energy of 4.59 eV for InGaSb₂ and O–Ga nearest across (its joined cell's furthest atom, of O, moved 1.27 Å; less sure, for a rearranged joined cell)"], "bonding": "shortest distance across 2.16 Å (O–In, the film's atom first); contacts within 1.17 times their covalent radii and 0.7 Å of both atoms' shortest: O–In 2.6 per nm² at 2.16–2.24 Å, Y–Sb 3.5 per nm² at 3.22–3.62 Å, Y–In 0.9 per nm² at 3.52 Å", "structure": {"cell_A": [[0.0, 6.388, 0.0], [-17.779, 0.0, 0.0], [0.0, 0.0, 57.6]], "symbols": "Ga Sb In Sb Ga Sb In Sb Ga Sb In Sb Ga Sb In Sb Ga Sb In Sb Ga Sb In Sb Ga Sb In Sb Ga Sb In Sb Ga Sb In Sb Ga Sb In Sb Ga Sb In Sb Ga Sb In Sb Ga Sb In Sb Ga Sb In Sb Ga Sb In Sb Ga Sb In Sb Ga Sb In Sb Ga Sb In Sb Ga Sb In Sb Ga Sb In Sb O O Y O Si Y O O O O Y Si O Y O O O O Y O Si Y O O O O Y Si O Y O O O O Y O Si Y O O O O Y Si O Y O O O O Y O Si Y O O O O Y Si O Y O O O O Y O Si Y O O O O Y Si O Y O O O O Y O Si Y O O O O Y Si O Y O O O O Y O Si Y O O O O Y Si O Y O O O O Y O Si Y O O O O Y Si O Y O O O O Y O Si Y O O O O Y Si O Y O O O O Y O Si Y O O O O Y Si O Y O O O O Y O Si Y O O O O Y Si O Y O O O O Y O Si Y O O O O Y Si O Y O O", "substrate_atoms": 80, "positions_from_the_learned_potential_A": [[-11.11, 2.76, 8.02], [-13.34, 1.56, 7.16], [-13.33, 0.08, 9.59], [-11.11, 4.74, 9.75], [-11.11, 3.19, 11.92], [-13.33, 1.71, 11.92], [-13.33, 0.0, 14.14], [-11.11, 4.68, 14.14], [-11.11, 3.19, 16.36], [-13.33, 1.71, 16.36], [-13.33, 0.0, 18.58], [-11.11, 4.68, 18.58], [-11.11, 3.19, 20.81], [-13.33, 1.71, 20.81], [-13.36, 0.04, 23.08], [-11.15, 4.68, 22.97], [-11.24, 3.1, 25.09], [-13.41, 1.63, 25.39], [-13.25, 6.15, 27.63], [-11.24, 4.18, 27.42], [-6.67, 2.76, 8.02], [-8.89, 1.56, 7.16], [-8.89, 0.08, 9.59], [-6.67, 4.74, 9.75], [-6.67, 3.19, 11.92], [-8.89, 1.71, 11.92], [-8.89, 0.0, 14.14], [-6.67, 4.68, 14.14], [-6.67, 3.19, 16.36], [-8.89, 1.71, 16.36], [-8.89, 0.0, 18.58], [-6.67, 4.68, 18.58], [-6.67, 3.19, 20.81], [-8.89, 1.71, 20.81], [-8.91, 6.38, 23.04], [-6.68, 4.68, 22.98], [-6.8, 3.15, 25.16], [-9.0, 1.62, 25.31], [-9.08, 5.96, 27.3], [-6.67, 4.53, 27.36], [-2.23, 2.76, 8.02], [-4.45, 1.56, 7.16], [-4.44, 0.08, 9.59], [-2.22, 4.74, 9.75], [-2.22, 3.19, 11.92], [-4.44, 1.71, 11.92], [-4.44, 0.0, 14.14], [-2.22, 4.68, 14.14], [-2.22, 3.19, 16.36], [-4.44, 1.71, 16.36], [-4.44, 0.0, 18.58], [-2.22, 4.68, 18.58], [-2.22, 3.19, 20.81], [-4.44, 1.71, 20.81], [-4.44, 0.02, 23.05], [-2.2, 4.73, 23.02], [-2.14, 3.36, 25.33], [-4.43, 1.89, 25.19], [-4.42, 6.01, 26.72], [-2.04, 4.83, 27.6], [-15.56, 2.76, 8.02], [-0.0, 1.56, 7.16], [-17.78, 0.08, 9.59], [-15.56, 4.74, 9.75], [-15.56, 3.19, 11.92], [0.0, 1.71, 11.92], [0.0, 0.0, 14.14], [-15.56, 4.68, 14.14], [-15.56, 3.19, 16.36], [0.0, 1.71, 16.36], [0.0, 0.0, 18.58], [-15.56, 4.68, 18.58], [-15.56, 3.19, 20.81], [0.0, 1.71, 20.81], [-17.76, 0.08, 23.1], [-15.55, 4.71, 22.99], [-15.45, 3.42, 25.32], [-17.69, 1.92, 25.24], [-17.58, 0.15, 27.35], [-15.61, 4.57, 27.69], [-6.4, 1.37, 50.44], [-1.54, 3.96, 49.83], [-2.09, 6.04, 49.51], [-17.61, 6.07, 49.48], [-5.38, 1.82, 49.32], [-17.14, 3.99, 49.26], [-16.35, 1.94, 48.94], [-3.96, 0.95, 49.38], [-1.21, 1.31, 48.35], [-6.13, 1.23, 47.94], [-5.33, 5.47, 48.34], [-17.41, 0.85, 48.38], [-4.9, 3.33, 48.92], [-2.59, 2.98, 48.21], [-3.12, 5.16, 47.84], [-0.46, 3.59, 47.23], [-16.92, 0.31, 46.94], [-5.5, 4.97, 46.29], [-6.01, 2.73, 46.14], [-3.49, 3.01, 45.96], [-0.12, 3.74, 45.67], [-3.31, 5.23, 45.61], [-2.23, 0.77, 45.51], [-16.47, 4.47, 45.36], [-4.8, 1.08, 45.09], [-1.25, 4.68, 44.95], [-0.14, 0.24, 44.89], [-3.34, 1.76, 44.89], [-17.74, 2.44, 44.68], [-6.37, 5.91, 44.44], [-6.85, 3.67, 44.27], [-4.29, 5.28, 43.6], [-2.95, 2.08, 43.37], [-0.4, 0.49, 42.69], [-0.88, 2.72, 42.52], [-7.28, 5.64, 42.28], [-3.91, 4.96, 42.08], [-7.11, 3.43, 42.07], [-6.01, 1.48, 42.01], [-2.45, 4.25, 41.87], [-17.46, 4.44, 41.5], [-5.01, 4.01, 41.36], [-3.91, 2.05, 41.3], [-7.12, 0.52, 41.29], [-3.74, 6.24, 41.09], [-1.26, 5.97, 40.85], [-1.74, 1.81, 40.67], [-16.97, 0.22, 39.99], [-6.73, 0.21, 39.77], [-4.17, 1.81, 39.1], [-4.65, 5.97, 38.92], [-2.17, 6.24, 38.69], [-16.57, 0.53, 38.47], [-1.99, 2.05, 38.48], [-0.89, 4.0, 38.41], [-6.22, 4.41, 38.27], [-3.46, 4.27, 37.89], [-17.68, 1.48, 37.75], [-16.57, 3.43, 37.69], [-2.0, 4.96, 37.69], [-16.4, 5.64, 37.48], [-5.03, 2.71, 37.25], [-5.51, 0.48, 37.07], [-2.95, 2.09, 36.4], [-1.6, 5.27, 36.17], [-16.83, 3.68, 35.5], [-17.31, 5.91, 35.32], [-5.93, 2.44, 35.08], [-2.54, 1.73, 34.89], [-5.74, 0.23, 34.89], [-4.68, 4.64, 34.78], [-1.08, 1.04, 34.69], [-16.06, 1.28, 34.42], [-3.65, 0.76, 34.21], [-2.59, 5.17, 34.15], [-5.79, 3.69, 34.05], [-2.36, 2.98, 33.84], [-17.64, 2.7, 33.62], [-0.41, 4.94, 33.49], [-6.72, 0.2, 32.89], [-5.42, 3.38, 32.53], [-2.79, 4.98, 31.93], [-3.25, 2.72, 31.65], [-0.91, 3.13, 31.05], [-6.23, 0.53, 31.4], [-0.63, 5.32, 31.42], [-17.37, 1.02, 31.76], [-4.71, 1.11, 31.27], [-1.9, 0.81, 30.54], [-16.35, 4.89, 30.79], [-6.3, 3.51, 30.4], [-0.49, 1.65, 30.53], [-6.06, 5.63, 30.46], [-3.77, 5.75, 30.18], [-4.2, 3.65, 29.99], [-17.36, 1.24, 29.25], [-15.29, 4.56, 50.44], [-10.43, 0.77, 49.83], [-10.98, 2.84, 49.51], [-8.72, 2.88, 49.48], [-14.27, 5.01, 49.32], [-8.25, 0.8, 49.26], [-7.46, 5.13, 48.94], [-12.85, 4.14, 49.38], [-10.09, 4.51, 48.35], [-15.02, 4.43, 47.94], [-14.22, 2.28, 48.34], [-8.52, 4.05, 48.38], [-13.79, 0.13, 48.92], [-11.48, 6.17, 48.21], [-12.01, 1.97, 47.84], [-9.35, 0.39, 47.23], [-8.03, 3.5, 46.94], [-14.39, 1.78, 46.29], [-14.9, 5.92, 46.14], [-12.38, 6.2, 45.96], [-9.01, 0.55, 45.67], [-12.2, 2.03, 45.61], [-11.12, 3.96, 45.51], [-7.58, 1.27, 45.36], [-13.69, 4.27, 45.09], [-10.13, 1.48, 44.95], [-9.03, 3.43, 44.89], [-12.23, 4.96, 44.89], [-8.85, 5.64, 44.68], [-15.26, 2.71, 44.44], [-15.74, 0.48, 44.27], [-13.18, 2.09, 43.6], [-11.84, 5.27, 43.37], [-9.29, 3.68, 42.69], [-9.76, 5.91, 42.52], [-16.16, 2.44, 42.28], [-12.79, 1.77, 42.08], [-16.0, 0.24, 42.07], [-14.9, 4.67, 42.01], [-11.34, 1.05, 41.87], [-8.57, 1.24, 41.5], [-13.9, 0.82, 41.36], [-12.8, 5.25, 41.3], [-16.01, 3.72, 41.29], [-12.63, 3.05, 41.09], [-10.15, 2.78, 40.85], [-10.62, 5.0, 40.67], [-8.08, 3.41, 39.99], [-15.62, 3.4, 39.77], [-13.06, 5.01, 39.1], [-13.54, 2.77, 38.92], [-11.06, 3.04, 38.69], [-7.68, 3.72, 38.47], [-10.88, 5.25, 38.48], [-9.78, 0.81, 38.41], [-15.11, 1.22, 38.27], [-12.35, 1.08, 37.89], [-8.79, 4.68, 37.75], [-7.68, 0.24, 37.69], [-10.89, 1.76, 37.69], [-7.51, 2.44, 37.48], [-13.92, 5.91, 37.25], [-14.4, 3.67, 37.07], [-11.84, 5.28, 36.4], [-10.49, 2.08, 36.17], [-7.94, 0.49, 35.5], [-8.42, 2.72, 35.32], [-14.82, 5.64, 35.08], [-11.49, 5.01, 34.86], [-14.66, 3.42, 34.9], [-13.49, 1.49, 34.77], [-10.05, 4.25, 34.65], [-7.25, 4.39, 34.28], [-12.58, 4.06, 34.12], [-11.41, 2.14, 34.04], [-14.64, 0.54, 34.1], [-11.32, 6.32, 33.91], [-8.8, 5.98, 33.74], [-9.25, 1.88, 33.37], [-15.61, 3.5, 32.87], [-14.32, 0.32, 32.54], [-11.63, 1.88, 31.69], [-12.24, 6.07, 31.69], [-9.71, 6.07, 31.75], [-15.23, 3.88, 31.36], [-9.4, 1.88, 31.16], [-8.6, 3.95, 30.5], [-13.77, 4.57, 31.12], [-11.15, 4.49, 30.47], [-7.27, 1.57, 30.74], [-15.34, 0.46, 30.45], [-9.66, 5.17, 30.39], [-14.97, 2.56, 30.46], [-12.74, 2.86, 30.04], [-13.19, 0.66, 29.67], [-9.46, 0.04, 29.36]], "relaxed_positions_A": [[-11.11, 2.76, 8.02], [-13.34, 1.56, 7.16], [-13.33, 0.08, 9.59], [-11.11, 4.74, 9.75], [-11.11, 3.19, 11.92], [-13.33, 1.71, 11.92], [-13.33, 0.0, 14.14], [-11.11, 4.68, 14.14], [-11.11, 3.19, 16.36], [-13.33, 1.71, 16.36], [-13.33, 0.0, 18.58], [-11.11, 4.68, 18.58], [-11.11, 3.19, 20.81], [-13.33, 1.71, 20.81], [-13.37, 0.03, 23.07], [-11.14, 4.69, 22.96], [-11.23, 3.11, 25.06], [-13.39, 1.63, 25.38], [-13.21, 6.19, 27.62], [-11.2, 4.21, 27.39], [-6.67, 2.76, 8.02], [-8.89, 1.56, 7.16], [-8.89, 0.08, 9.59], [-6.67, 4.74, 9.75], [-6.67, 3.19, 11.92], [-8.89, 1.71, 11.92], [-8.89, 0.0, 14.14], [-6.67, 4.68, 14.14], [-6.67, 3.19, 16.36], [-8.89, 1.71, 16.36], [-8.89, 0.0, 18.58], [-6.67, 4.68, 18.58], [-6.67, 3.19, 20.81], [-8.89, 1.71, 20.81], [-8.91, 6.38, 23.04], [-6.68, 4.69, 22.99], [-6.78, 3.14, 25.15], [-8.99, 1.63, 25.31], [-9.03, 5.99, 27.31], [-6.65, 4.51, 27.37], [-2.23, 2.76, 8.02], [-4.45, 1.56, 7.16], [-4.44, 0.08, 9.59], [-2.22, 4.74, 9.75], [-2.22, 3.19, 11.92], [-4.44, 1.71, 11.92], [-4.44, 0.0, 14.14], [-2.22, 4.68, 14.14], [-2.22, 3.19, 16.36], [-4.44, 1.71, 16.36], [-4.44, 0.0, 18.58], [-2.22, 4.68, 18.58], [-2.22, 3.19, 20.81], [-4.44, 1.71, 20.81], [-4.43, 0.01, 23.04], [-2.18, 4.73, 23.03], [-2.13, 3.35, 25.31], [-4.41, 1.88, 25.2], [-4.41, 6.03, 26.76], [-2.05, 4.77, 27.62], [-15.56, 2.76, 8.02], [-0.0, 1.56, 7.16], [-17.78, 0.08, 9.59], [-15.56, 4.74, 9.75], [-15.56, 3.19, 11.92], [0.0, 1.71, 11.92], [0.0, 0.0, 14.14], [-15.56, 4.68, 14.14], [-15.56, 3.19, 16.36], [0.0, 1.71, 16.36], [0.0, 0.0, 18.58], [-15.56, 4.68, 18.58], [-15.56, 3.19, 20.81], [0.0, 1.71, 20.81], [-17.75, 0.09, 23.1], [-15.56, 4.71, 22.98], [-15.43, 3.41, 25.28], [-17.67, 1.91, 25.28], [-17.61, 0.1, 27.37], [-15.54, 4.58, 27.65], [-6.41, 1.36, 50.46], [-1.55, 3.95, 49.85], [-2.1, 6.03, 49.53], [-17.62, 6.06, 49.5], [-5.39, 1.81, 49.33], [-17.15, 3.98, 49.28], [-16.36, 1.93, 48.95], [-3.97, 0.94, 49.4], [-1.21, 1.3, 48.37], [-6.14, 1.22, 47.95], [-5.34, 5.46, 48.35], [-17.42, 0.84, 48.39], [-4.91, 3.32, 48.94], [-2.6, 2.97, 48.23], [-3.13, 5.15, 47.86], [-0.47, 3.58, 47.24], [-16.93, 0.3, 46.96], [-5.51, 4.96, 46.31], [-6.02, 2.72, 46.16], [-3.5, 3.0, 45.98], [-0.13, 3.73, 45.68], [-3.32, 5.21, 45.63], [-2.24, 0.76, 45.53], [-16.48, 4.46, 45.37], [-4.81, 1.07, 45.1], [-1.25, 4.67, 44.96], [-0.15, 0.23, 44.9], [-3.35, 1.75, 44.91], [-17.75, 2.43, 44.7], [-6.38, 5.9, 44.46], [-6.86, 3.66, 44.28], [-4.3, 5.27, 43.61], [-2.96, 2.07, 43.39], [-0.41, 0.48, 42.71], [-0.88, 2.71, 42.54], [-7.28, 5.62, 42.3], [-3.91, 4.95, 42.09], [-7.12, 3.42, 42.08], [-6.02, 1.47, 42.02], [-2.46, 4.24, 41.88], [-17.47, 4.43, 41.52], [-5.02, 4.0, 41.37], [-3.92, 2.04, 41.31], [-7.13, 0.51, 41.3], [-3.75, 6.23, 41.1], [-1.27, 5.96, 40.86], [-1.74, 1.8, 40.69], [-16.98, 0.21, 40.01], [-6.74, 0.2, 39.78], [-4.18, 1.8, 39.11], [-4.66, 5.96, 38.94], [-2.18, 6.23, 38.7], [-16.58, 0.52, 38.49], [-2.0, 2.04, 38.49], [-0.9, 3.99, 38.43], [-6.23, 4.4, 38.29], [-3.47, 4.26, 37.91], [-17.69, 1.47, 37.77], [-16.58, 3.42, 37.7], [-2.01, 4.95, 37.71], [-16.4, 5.63, 37.5], [-5.04, 2.7, 37.26], [-5.52, 0.47, 37.09], [-2.96, 2.08, 36.41], [-1.61, 5.26, 36.19], [-16.84, 3.67, 35.51], [-17.32, 5.9, 35.34], [-5.94, 2.43, 35.1], [-2.55, 1.73, 34.9], [-5.75, 0.22, 34.91], [-4.68, 4.63, 34.81], [-1.09, 1.03, 34.7], [-16.06, 1.28, 34.44], [-3.66, 0.75, 34.22], [-2.59, 5.17, 34.16], [-5.79, 3.69, 34.08], [-2.37, 2.97, 33.86], [-17.65, 2.69, 33.62], [-0.41, 4.93, 33.51], [-6.73, 0.2, 32.9], [-5.4, 3.38, 32.56], [-2.79, 4.97, 31.96], [-3.25, 2.72, 31.67], [-0.89, 3.11, 31.11], [-6.24, 0.53, 31.41], [-0.62, 5.31, 31.44], [-17.37, 1.01, 31.8], [-4.72, 1.12, 31.26], [-1.91, 0.81, 30.57], [-16.35, 4.89, 30.79], [-6.29, 3.49, 30.41], [-0.48, 1.64, 30.56], [-6.05, 5.61, 30.48], [-3.77, 5.75, 30.21], [-4.18, 3.65, 30.0], [-17.36, 1.2, 29.28], [-15.3, 4.55, 50.46], [-10.43, 0.76, 49.85], [-10.99, 2.83, 49.53], [-8.73, 2.87, 49.5], [-14.28, 5.0, 49.33], [-8.26, 0.79, 49.28], [-7.47, 5.12, 48.95], [-12.86, 4.13, 49.4], [-10.1, 4.5, 48.37], [-15.03, 4.41, 47.95], [-14.23, 2.27, 48.35], [-8.53, 4.04, 48.39], [-13.8, 0.12, 48.94], [-11.49, 6.16, 48.23], [-12.02, 1.96, 47.86], [-9.35, 0.38, 47.24], [-8.04, 3.49, 46.96], [-14.4, 1.77, 46.31], [-14.91, 5.91, 46.16], [-12.39, 6.19, 45.98], [-9.02, 0.54, 45.68], [-12.21, 2.02, 45.63], [-11.13, 3.95, 45.53], [-7.59, 1.26, 45.37], [-13.7, 4.26, 45.1], [-10.14, 1.47, 44.96], [-9.04, 3.42, 44.9], [-12.24, 4.95, 44.91], [-8.86, 5.63, 44.7], [-15.27, 2.7, 44.46], [-15.75, 0.47, 44.28], [-13.19, 2.08, 43.61], [-11.84, 5.26, 43.39], [-9.3, 3.67, 42.71], [-9.77, 5.9, 42.54], [-16.17, 2.43, 42.3], [-12.8, 1.76, 42.09], [-16.01, 0.23, 42.08], [-14.91, 4.66, 42.02], [-11.35, 1.04, 41.88], [-8.58, 1.23, 41.52], [-13.91, 0.81, 41.37], [-12.81, 5.24, 41.31], [-16.02, 3.71, 41.3], [-12.64, 3.04, 41.1], [-10.16, 2.77, 40.86], [-10.63, 4.99, 40.69], [-8.09, 3.4, 40.01], [-15.63, 3.39, 39.78], [-13.07, 5.0, 39.11], [-13.55, 2.76, 38.94], [-11.07, 3.03, 38.7], [-7.69, 3.71, 38.49], [-10.89, 5.24, 38.49], [-9.79, 0.8, 38.43], [-15.12, 1.21, 38.29], [-12.36, 1.07, 37.91], [-8.8, 4.67, 37.77], [-7.69, 0.23, 37.7], [-10.9, 1.75, 37.71], [-7.52, 2.43, 37.5], [-13.92, 5.9, 37.26], [-14.41, 3.66, 37.09], [-11.85, 5.27, 36.41], [-10.5, 2.07, 36.19], [-7.95, 0.48, 35.51], [-8.43, 2.71, 35.34], [-14.83, 5.62, 35.1], [-11.5, 5.0, 34.87], [-14.67, 3.41, 34.91], [-13.49, 1.48, 34.79], [-10.06, 4.24, 34.66], [-7.26, 4.38, 34.29], [-12.59, 4.05, 34.13], [-11.41, 2.14, 34.03], [-14.64, 0.54, 34.12], [-11.33, 6.31, 33.92], [-8.81, 5.97, 33.75], [-9.25, 1.87, 33.39], [-15.62, 3.5, 32.88], [-14.32, 0.31, 32.56], [-11.64, 1.89, 31.71], [-12.25, 6.07, 31.7], [-9.74, 6.07, 31.77], [-15.23, 3.88, 31.37], [-9.41, 1.88, 31.16], [-8.6, 3.95, 30.52], [-13.77, 4.57, 31.13], [-11.16, 4.48, 30.47], [-7.29, 1.56, 30.74], [-15.34, 0.46, 30.46], [-9.67, 5.16, 30.4], [-14.97, 2.56, 30.48], [-12.75, 2.87, 30.04], [-13.18, 0.66, 29.69], [-9.46, 0.04, 29.38]], "largest_force_eV_per_A": 0.062}, "notes_on_the_results": {"warnings": ["r²SCAN inverts InGaSb₂'s bands, at least with spin–orbit coupling, so its shifts are those of its p and s levels at Γ, which were told apart once beforehand. Its edges are less sure for that.", "The joined cell has rearranged, moving an atom of O in Y₂SiO₅ by 1.3 Å, and another search could end elsewhere."]}, "run_times": ["structure search with the learned potential PET-MAD and D3 (272 atoms): 818 s on 16 vCPUs (AMD EPYC).", "r²SCAN+rVV10 potentials and edges of a bulk crystal in our DFT code, 2 runs (4 to 32 atoms): 4 to 22 s each on 16 vCPUs (AMD EPYC, Intel Xeon).", "HSE06 band edges of a bulk crystal in our DFT code (4 atoms): 6 s on 16 vCPUs (AMD EPYC).", "HSE06 band edges of a bulk crystal in our DFT code (32 atoms): 7 s on 60 vCPUs (AMD EPYC).", "r²SCAN+rVV10 relaxation of a slab in our DFT code, 2 runs (272 atoms): 1,094 to 1,427 s each on 60 vCPUs (Intel Xeon).", "r²SCAN+rVV10 single point of a slab in our DFT code, 2 runs (272 atoms): 380 to 429 s each on 60 vCPUs (Intel Xeon).", "r²SCAN+rVV10 relaxation of a slab in our DFT code, 3 runs (80 to 192 atoms): 119 to 311 s each on 16 vCPUs (AMD EPYC, Intel Xeon).", "r²SCAN+rVV10 single point of a slab in our DFT code, 3 runs (80 to 192 atoms): 68 to 196 s each on 16 vCPUs (AMD EPYC, Intel Xeon)."]}